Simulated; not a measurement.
{"reaction": "MoO2Cl2 + Al(C2H5)3 → MoO2(C2H5)Cl + Al(C2H5)2Cl", "what": "Exchange of ligands in the gas: Cl on Mo changes places with C2H5 on the Al of Al(C2H5)3.", "about": "One reaction of two uncharged molecules in the gas. The first is a precursor for atomic layer or chemical vapour deposition, a fragment of one or the product of its earlier exchanges, and the other a co-reactant, etchant, by-product or radical that it may meet. Such reactions run where doses overlap, and are only analogues of those on a surface. The reaction was listed by rule, so the same pair may react faster in another way, and its molecules may never have been made. Each is taken as a monomer, though some, such as BH3 and many of Al's, dimerise. Formulas show which atoms are joined, and no multiple bonds.", "method": {"program": "PySCF 2.15.1, in Gaussian basis sets with density fitting. Elements beyond Kr have scalar-relativistic core potentials, and lighter ones no relativity.", "search": "The learned potential OrbMol-v2 searched each molecule's shapes, conformers and spins. It sought the path from random guesses with the bonds half made, and by drawing the free molecules together, and followed each saddle down on both sides. Isomers of one complex are taken to interconvert freely.", "structures": "The lowest few forms of each molecule and the lowest path's saddles were relaxed in ωB97X-D3(BJ), in def2-TZVP with def2-SVP on C and H. So were that path's intermediates, and the reactants' complex and the deepest one where the potential binds them by over 34 kJ/mol, in one whole spin. That functional also gave the harmonic vibrations (by finite differences), the dipoles, the Mayer bond orders and the Hirshfeld charges, whose free atoms are spherical, spin-restricted Hartree–Fock ones.", "energies": "Single points on those structures in def2-TZVPD, with no counterpoise correction. ωB97M-V is the main method, and each molecule has the spin that is lowest in it. Open shells are unrestricted, and so is a singlet saddle, pair's complex or molecule with a partly filled d shell, where ωB97X-D3(BJ) finds that lower. Those states were tested for stability only in that functional, from which the others start. The d⁰ molecules of Cr, Ru and Os were tested too, unless a doubt says otherwise, but are taken as open shells only where all four functionals prefer that by 8 kJ/mol or more, since exact exchange favours it. Other singlet molecules are restricted and untested. r²SCAN has no exact exchange, and usually puts barriers too low. Spin–orbit coupling is left out, but for the levels of free O, OH and halogen atoms, which are from separate first-order PBE0 runs in our DFT code.", "CCSD(T)": "On restricted Hartree–Fock orbitals with a frozen core, in def2-TZVPP, plus MP2's change on going to def2-QZVPP. It isn't extrapolated to a complete basis. Transition metals' outer s and p shells, and the d shells of Ga to Br and In to I, are correlated in these valence bases with no counterpoise correction, which overbinds their saddles and complexes (by up to 26 kJ/mol, or 39%, in a few tests in MP2).", "thermal_terms": "Ideal gases at 1 bar, of rigid rotors with unscaled harmonic vibrations, each in one conformer. The entropy of modes under about 100 cm⁻¹ is damped by Grimme's formula. All the methods share these terms."}, "known_errors": ["Against measurements on small molecules, ωB97M-V missed three of our five marks. Its reaction enthalpies are off by 7 kJ/mol on average (8%) in 27 cases with no transition metal, which passed, and by 20 (24%) in 14 with one, which missed. Its 16 rates of abstraction are off threefold on average, which passed. Its 12 other rates are off twentyfold, and their changes between like cases by 106%, which missed. The worst are its only two of transition metals: Ti(NMe2)4 with NH3 is ten million times too slow, for no known reason, and Fe(CO)4 with H2, which changes spin, 20,000 times too fast. Its 20 activation energies are off by 7 kJ/mol (42%), which missed. In that order CCSD(T), which lacks that Ti case, is off by 6%, 16%, elevenfold, eightfold and 21%. Four more cases have no calculated rate. Nearly all the rates are of silanes and germanes, and none is of Mo, W, Ru, Rh or Ir, nor of an exchange between centres, a silylation, an addition to an oxo or a transfer of O.", "In 47 random cases with a rate, most of them small, a separate search from other random starts gave one over ten times higher in 1 (2%), by 300,000 times, and over ten times lower in 2.", "DFT refines only the potential's lowest saddle for a stage, unless that fails. "], "molecules": {"MoO2Cl2": {"spin": "singlet", "reacting_bonds": ["Mo–Cl 2.24 Å, order 1.00"], "charges_e": ["Mo +0.89"], "dipole_D": 1.02, "symmetry_number": 2}, "Al(C2H5)3": {"spin": "singlet", "reacting_bonds": ["Al–C 1.96 Å, order 1.03"], "charges_e": ["Al +0.57"], "dipole_D": 0.0, "symmetry_number": 3}, "MoO2(C2H5)Cl": {"spin": "singlet", "reacting_bonds": ["Mo–C 2.09 Å, order 1.02"], "charges_e": ["Mo +0.88"], "dipole_D": 2.95, "symmetry_number": 1}, "Al(C2H5)2Cl": {"spin": "singlet", "reacting_bonds": ["Al–Cl 2.11 Å, order 1.14"], "charges_e": ["Al +0.56"], "dipole_D": 2.16, "symmetry_number": 2}}, "reaction_enthalpy_at_298_K_kJ_mol": {"ωB97M-V": -69.9, "PW6B95-D3(BJ)": -66.7, "PBE0-D3(BJ)": -66.4, "r²SCAN-D4": -63.0, "CCSD(T)": -67.4, "range": "6.9 kJ/mol, 10% of their mean size", "signs": "agree"}, "of_which_zero_point_kJ_mol": 1.7, "reaction_entropy_at_298_K_J_mol_K": 12.6, "ωB97M-V_reaction_free_energy_at_1_bar_kJ_mol": {"100 °C": -74.8, "200 °C": -76.2, "300 °C": -77.7, "400 °C": -79.2}, "paths": [{"whole_spin": "singlet", "tries": 304, "path": "The lowest found, which DFT didn't confirm whole, so it has no rate. A lower one may exist.", "stages": [{"saddle_between": "the reactants' complex and an intermediate that of the reacting bonds has only the old Mo–Cl and the new Mo–C, by descents in DFT", "imaginary_mode_cm-1": "73i", "enthalpy_over_the_free_reactants_at_298_K_kJ_mol": {"ωB97M-V": -39.1, "PW6B95-D3(BJ)": -51.2, "PBE0-D3(BJ)": -45.6, "r²SCAN-D4": -52.0, "range": "12.9 kJ/mol, 27% of their mean size", "signs": "agree"}, "of_which_zero_point_kJ_mol": 6.0, "entropy_at_298_K_J_mol_K": -199.7, "parting": ["Mo–Cl 2.23 Å, order 1.09", "Al–C 2.01 Å, order 0.90"], "forming": ["Mo–C 3.21 Å, order 0.16", "Al–Cl 4.30 Å, order 0.00"], "other_bonds_between_the_two": ["O–Al 2.02 Å, order 0.34"], "charge_on_the_first_reactants_atoms_e": 0.21, "structure_Å": "Mo 0.00 0.00 0.00; Cl -0.46 0.10 2.17; Cl -1.30 -1.65 -0.75; O -0.31 1.53 -0.65; O 1.61 -0.33 -0.11; Al 0.26 1.92 -2.55; C 1.66 3.28 -2.27; H 2.26 3.37 -3.20; H 1.18 4.27 -2.15; C 2.59 3.00 -1.08; H 3.36 3.77 -0.95; H 3.11 2.03 -1.19; H 2.03 2.96 -0.13; C -1.51 2.35 -3.29; H -1.39 2.57 -4.37; H -1.90 3.29 -2.85; C -2.54 1.23 -3.10; H -2.74 1.03 -2.03; H -3.52 1.45 -3.57; H -2.19 0.27 -3.53; C 0.89 0.09 -3.08; H 0.46 -0.82 -2.63; H 0.44 0.07 -4.09; C 2.41 -0.07 -3.20; H 2.70 -0.96 -3.78; H 2.87 0.81 -3.70; H 2.89 -0.15 -2.21"}], "lowest_complexes_found": [{"what": "the products' complex", "enthalpy_over_the_free_reactants_at_298_K_kJ_mol": {"ωB97M-V": -175.3, "PW6B95-D3(BJ)": -180.8, "PBE0-D3(BJ)": -173.0, "r²SCAN-D4": -171.0, "range": "9.8 kJ/mol, 6% of their mean size", "signs": "agree"}, "entropy_at_298_K_J_mol_K": -195.4, "parting": ["Mo–Cl 2.71 Å, order 0.49", "Al–C 4.07 Å, order 0.00"], "forming": ["Mo–C 2.09 Å, order 1.08", "Al–Cl 2.27 Å, order 0.62"], "other_bonds_between_the_two": ["O–Al 1.89 Å, order 0.58"], "charge_on_the_first_reactants_atoms_e": -0.06}, {"what": "the reactants' complex", "enthalpy_over_the_free_reactants_at_298_K_kJ_mol": {"ωB97M-V": -48.9, "PW6B95-D3(BJ)": -58.8, "PBE0-D3(BJ)": -54.4, "r²SCAN-D4": -61.3, "range": "12.4 kJ/mol, 22% of their mean size", "signs": "agree"}, "entropy_at_298_K_J_mol_K": -177.5, "parting": ["Mo–Cl 2.22 Å, order 1.06", "Al–C 1.98 Å, order 1.00"], "forming": ["Mo–C 3.79 Å, order 0.00", "Al–Cl 4.97 Å, order 0.00"], "other_bonds_between_the_two": ["O–Al 2.06 Å, order 0.31"], "charge_on_the_first_reactants_atoms_e": 0.23}]}], "doubts": ["Some of these results are doubtful; see the notes after them."], "notes_on_the_results": {"doubts": ["In DFT the singlet path stops at an intermediate, and the rest of the way wasn't followed, so a higher saddle may have been missed."]}, "run_times": ["search over shapes, conformers and spins, with the learned potential OrbMol-v2, 4 runs (5 to 22 atoms): 24 to 98 s each on 4 vCPUs (AMD EPYC).", "ωB97X-D3(BJ) relaxations and vibrations, and single points in four functionals, in PySCF, 4 runs (5 to 22 atoms): 182 to 856 s each on 8 vCPUs (AMD EPYC, Intel Xeon).", "search for a reaction's path, with the learned potential OrbMol-v2, 2 runs (27 atoms): 1,624 to 2,178 s each on 16 vCPUs (AMD EPYC).", "ωB97X-D3(BJ) saddle search and vibrations, and single points in four functionals, in PySCF (27 atoms): 7,697 s on 16 vCPUs (AMD EPYC).", "ωB97X-D3(BJ) relaxation of a complex, its vibrations, and single points in four functionals, in PySCF, 2 runs (27 atoms): 4,040 to 4,197 s each on 16 vCPUs (AMD EPYC).", "CCSD(T) in a triple-zeta basis, and MP2 in that and a quadruple-zeta one, in PySCF (5 atoms): 304 s on 8 vCPUs (AMD EPYC).", "CCSD(T) in a triple-zeta basis, and MP2 in that and a quadruple-zeta one, in PySCF (22 atoms): 1,993 s on 32 vCPUs (AMD EPYC).", "CCSD(T) in a triple-zeta basis, and MP2 in that and a quadruple-zeta one, in PySCF, 2 runs (11 to 16 atoms): 795 to 1,087 s each on 16 vCPUs (AMD EPYC, Intel Xeon)."]}